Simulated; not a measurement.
{"material": "Pa-3 RuTe₂(111) on P6₃/mmc MoS₂(0001)", "family": "junctions of semiconductors and insulators", "design": {"substrate": "MoS2", "film": "RuTe2", "fit": 1}, "method": "One abrupt interface between two stoichiometric slabs in vacuum, at 0 K, with the film strained to the substrate. Indices are on the axes of each space group's standard setting. Each crystal was relaxed beforehand in r²SCAN+rVV10 in VASP. The learned potential PET-MAD ranked its faces and endings, and with D3 chose the arrangement, and but for magnetic metals and some other magnets set the film's thinning and inner displacements and each slab's far face, which DFT holds as they are. r²SCAN+rVV10 in our DFT code (PAW, 480 eV, dipole correction) relaxed up to 6 Å on each side of the interface, and the same atoms of each slab alone, for up to three pairs of endings. The values are those of the pair with the highest work of separation less the cost of its two cuts, which is the potential's less what the bare slabs gain in DFT. Band edges are those of the unstrained bulk crystals in HSE06, plus any spin–orbit shift from r²SCAN in VASP, lined up by the atoms' potentials in each slab's middle, and followed to the interface along any field there.", "check_against_measurements": {"summary": "The valence offsets were compared with published measurements on 103 pairs, whatever face was measured, and the conduction offsets on 40, many of them derived from measured gaps. They were 0.91 and 0.93 eV off (root mean square). Half of the valence offsets were within 0.38 eV, but 19 missed by over 1 eV, and the worst by 3.9 eV. Sorted afterwards, those with a face that is said to be made neutral by a partly filled plane, or with a warning of a field, did no better than predicting no change, and those with a gap of over 6 eV were about 1.2 eV off. The work and the dipole are unchecked. About a fifth of the library was added after this comparison: most of its magnets, ordered alloys and semimetals, every crystal of over 24 atoms, and those with Pr, Nd or a noble gas.", "properties": {"valence offset": {"bar": "missed, with a mean error in a change of 0.92 eV, against a bar of 0.35 and 1.76 for predicting no change", "least_change_taken_as_resolved": "0.95 eV"}, "conduction offset": {"bar": "missed, with a mean error in a change of 0.70 eV, against a bar of 0.35 and 1.42 for predicting no change", "least_change_taken_as_resolved": "0.95 eV"}}}, "warnings": ["Nothing tests how far the two crystals would react in time, or whether this interface could be grown. Other faces, endings or oxygen contents can give very different values."], "caution": "Some of these results are doubtful; see the notes after them.", "substrate": {"formula": "MoS2", "space_group": "P6_3/mmc", "lattice_lengths_A": [3.175, 3.175, 12.402], "face": "(0001)", "cells_in_the_ending": 1, "outer_planes_before_relaxing": "S, Mo at 1.6 Å", "on_the_relaxed_bare_face": "each element's outermost atom lies at a depth of 0.0 Å for S and 1.6 Å for Mo", "hse06_gap_eV": 1.45, "r2scan_rvv10_gap_without_spin_orbit_coupling_eV": 1.01, "spin_orbit_coupling_included": true, "bare_ionisation_energy_eV": 5.73, "bare_electron_affinity_eV": 4.29}, "film": {"formula": "RuTe2", "space_group": "Pa-3", "lattice_lengths_A": [6.417, 6.417, 6.417], "face": "(111)", "cells_in_the_ending": 1, "outer_planes_before_relaxing": "Te₃, Te at 0.9 Å, Ru₄ at 1.4 Å, Te at 1.8 Å", "on_the_relaxed_bare_face": "each element's outermost atom lies at a depth of 0.0 Å for Te and 1.1 Å for Ru", "note": "The lattice lengths are the unstrained crystal's, and the bare levels the strained film's.", "hse06_gap_eV": 0.7, "r2scan_rvv10_gap_without_spin_orbit_coupling_eV": 0.26, "spin_orbit_coupling_included": true, "bare_ionisation_energy_eV": 5.87, "bare_electron_affinity_eV": 5.17}, "fit": "1 cell of RuTe₂(111) on 9 of MoS₂(0001), with [1-10] along [11-20], in 78.6 Å² and 180 atoms; the film is strained by +5.0% and +5.0% in the plane and −2.9% along its normal", "values": {"valence_offset_eV": -0.28, "conduction_offset_eV": -1.02, "work_of_separation_J_per_m2": 0.33, "shortest_distance_across_A": 3.36, "interface_dipole_eV": -0.14, "alignment": "staggered (type II), with the lower conduction edge in RuTe₂ and the higher valence edge in MoS₂"}, "standard_errors": {}, "definitions": {"valence_offset_eV": "The film's valence edge less the substrate's.", "conduction_offset_eV": "The film's conduction edge less the substrate's.", "work_of_separation_J_per_m2": "The energy to part the interface into two relaxed slabs, with the film still strained.", "shortest_distance_across_A": "The shortest distance between an atom of the substrate and one of the film.", "interface_dipole_eV": "How far joining raises the film's levels against the substrate's, from where a common vacuum level puts them."}, "search": ["the learned potential PET-MAD, with D3's dispersion, relaxed 32 placings of 2 pairs of endings, and has a work of separation of 0.38 J/m² for this one", "MoS₂ ends, before relaxing and in one cell of its face, in S, Mo at 1.6 Å", "RuTe₂ ends, before relaxing and in one cell of its face, in Te₃, Te at 0.9 Å, Ru₄ at 1.4 Å, Te at 1.8 Å"], "other_endings": ["in the same DFT with RuTe₂ ending in Te, Te₂ at 0.9 Å, Te at 1.9 Å, Ru₄ at 2.3 Å (the cut goes through a plane of Te₃, and leaves it partly filled, with Te), which ranks 0.13 J/m² behind: valence offset −0.22 eV, conduction offset −0.96 eV, dipole −0.06 eV and work of separation 0.29 J/m², with a bare ionisation energy of 5.89 eV for RuTe₂ and Te–S nearest across (its joined cell's furthest atom, of Te, moved 1.27 Å; less sure, for states deep in a bare slab's gap and a rearranged joined cell)"], "bonding": "shortest distance across 3.36 Å (Te–S, the film's atom first); contacts within 1.17 times their covalent radii and 0.7 Å of both atoms' shortest: none", "structure": {"cell_A": [[9.524, 0.0, 0.0], [-4.762, 8.248, 0.0], [0.0, 0.0, 60.48]], "symbols": "S Mo S S Mo S S Mo S S Mo S S Mo S S Mo S S Mo S S Mo S S Mo S S Mo S S Mo S S Mo S S Mo S S Mo S S Mo S S Mo S S Mo S S Mo S S Mo S S Mo S S Mo S S Mo S S Mo S S Mo S S Mo S S Mo S S Mo S S Mo S S Mo S S Mo S S Mo S S Mo S S Mo S S Mo S S Mo S S Mo S Te Te Te Te Ru Ru Ru Ru Te Te Te Te Te Te Te Te Ru Ru Ru Ru Te Te Te Te Te Te Te Te Ru Ru Ru Ru Te Te Te Te Te Te Te Te Ru Ru Ru Ru Te Te Te Te Te Te Te Te Ru Ru Ru Ru Te Te Te Te Te Te Te Te Ru Ru Ru Ru Te Te Te Te", "substrate_atoms": 108, "positions_from_the_learned_potential_A": [[1.59, 0.92, 7.91], [-0.0, 1.83, 9.47], [1.59, 0.92, 11.03], [-0.0, 1.83, 14.07], [1.59, 0.92, 15.63], [-0.0, 1.83, 17.19], [1.59, 0.92, 20.28], [-0.0, 1.83, 21.83], [1.59, 0.92, 23.39], [0.01, 1.84, 26.4], [1.59, 0.92, 27.96], [0.0, 1.82, 29.51], [-0.0, 3.67, 7.91], [-1.59, 4.58, 9.47], [-0.0, 3.67, 11.03], [-1.59, 4.58, 14.07], [-0.0, 3.67, 15.63], [-1.59, 4.58, 17.19], [-0.0, 3.67, 20.28], [-1.59, 4.58, 21.83], [-0.0, 3.67, 23.39], [-1.58, 4.58, 26.42], [0.01, 3.67, 27.98], [-1.58, 4.58, 29.53], [-1.59, 6.42, 7.91], [-3.18, 7.33, 9.47], [-1.59, 6.42, 11.03], [-3.17, 7.33, 14.07], [-1.59, 6.42, 15.63], [-3.17, 7.33, 17.19], [-1.59, 6.42, 20.28], [-3.17, 7.33, 21.83], [-1.59, 6.42, 23.39], [-3.16, 7.34, 26.4], [-1.58, 6.42, 27.98], [-3.18, 7.35, 29.51], [4.76, 0.92, 7.91], [3.17, 1.83, 9.47], [4.76, 0.92, 11.03], [3.17, 1.83, 14.07], [4.76, 0.92, 15.63], [3.17, 1.83, 17.19], [4.76, 0.92, 20.28], [3.17, 1.83, 21.83], [4.76, 0.92, 23.39], [3.19, 1.84, 26.42], [4.77, 0.92, 27.98], [3.17, 1.84, 29.53], [3.17, 3.67, 7.91], [1.59, 4.58, 9.47], [3.17, 3.67, 11.03], [1.59, 4.58, 14.07], [3.17, 3.67, 15.63], [1.59, 4.58, 17.19], [3.17, 3.67, 20.28], [1.59, 4.58, 21.83], [3.17, 3.67, 23.39], [1.6, 4.59, 26.42], [3.19, 3.67, 27.98], [1.6, 4.59, 29.53], [1.59, 6.42, 7.91], [-0.0, 7.33, 9.47], [1.59, 6.42, 11.03], [-0.0, 7.33, 14.07], [1.59, 6.42, 15.63], [-0.0, 7.33, 17.19], [1.59, 6.42, 20.28], [-0.0, 7.33, 21.83], [1.59, 6.42, 23.39], [0.0, 7.34, 26.42], [1.6, 6.42, 27.97], [0.0, 7.34, 29.53], [7.94, 0.92, 7.91], [6.35, 1.83, 9.47], [7.93, 0.92, 11.03], [6.35, 1.83, 14.07], [7.94, 0.92, 15.63], [6.35, 1.83, 17.19], [7.94, 0.92, 20.28], [6.35, 1.83, 21.83], [7.94, 0.92, 23.39], [6.35, 1.84, 26.42], [7.94, 0.92, 27.96], [6.36, 1.83, 29.53], [6.35, 3.67, 7.91], [4.76, 4.58, 9.47], [6.35, 3.67, 11.03], [4.76, 4.58, 14.07], [6.35, 3.67, 15.63], [4.76, 4.58, 17.19], [6.35, 3.67, 20.28], [4.76, 4.58, 21.83], [6.35, 3.67, 23.39], [4.77, 4.58, 26.41], [6.35, 3.67, 27.98], [4.77, 4.59, 29.53], [4.76, 6.42, 7.91], [3.17, 7.33, 9.47], [4.76, 6.42, 11.03], [3.17, 7.33, 14.07], [4.76, 6.42, 15.63], [3.17, 7.33, 17.19], [4.76, 6.42, 20.28], [3.17, 7.33, 21.83], [4.76, 6.42, 23.39], [3.18, 7.33, 26.4], [4.77, 6.42, 27.96], [3.2, 7.34, 29.51], [-2.31, 7.88, 52.55], [-0.8, 2.33, 52.55], [3.27, 6.41, 52.57], [4.81, 2.8, 51.88], [0.04, 0.05, 51.45], [2.55, 4.23, 51.33], [4.71, 0.12, 51.33], [7.18, 4.05, 51.33], [0.06, 5.55, 51.09], [7.13, 0.03, 50.16], [-3.47, 6.19, 50.16], [1.26, 2.18, 50.15], [7.19, 2.77, 49.15], [3.65, 4.88, 49.16], [3.59, 0.76, 49.15], [0.05, 5.55, 48.28], [4.81, 2.8, 47.87], [-2.33, 6.92, 47.87], [0.05, 2.8, 47.87], [2.43, 6.93, 47.87], [0.05, 0.05, 47.46], [2.42, 2.81, 46.55], [6.0, 0.73, 46.54], [6.01, 4.86, 46.54], [2.43, 5.55, 45.59], [-1.14, 7.62, 45.6], [-1.15, 3.49, 45.59], [0.05, 0.05, 44.68], [0.05, 5.55, 44.27], [7.2, 1.43, 44.28], [4.81, 5.55, 44.27], [2.43, 1.43, 44.27], [4.81, 2.8, 43.87], [-2.34, 5.56, 42.95], [1.24, 3.48, 42.95], [1.25, 7.61, 42.95], [2.43, 0.05, 42.0], [-1.14, 2.12, 42.0], [3.62, 6.24, 42.0], [4.81, 2.8, 41.09], [0.05, 0.05, 40.67], [2.44, 4.17, 40.68], [4.81, 0.05, 40.67], [-2.33, 4.18, 40.68], [0.05, 5.55, 40.27], [7.19, 0.06, 39.35], [-3.53, 6.23, 39.35], [1.25, 2.11, 39.35], [7.2, 2.8, 38.4], [3.62, 4.87, 38.4], [3.62, 0.74, 38.4], [0.05, 5.55, 37.49], [4.81, 2.8, 37.11], [-2.36, 6.93, 37.07], [0.06, 2.77, 37.08], [2.45, 6.94, 37.08], [0.05, 0.05, 36.65], [2.43, 2.82, 35.79], [5.98, 0.73, 35.79], [6.02, 4.85, 35.8], [2.51, 5.58, 34.8], [-1.21, 7.67, 34.8], [-1.16, 3.4, 34.8], [0.05, 0.05, 33.81], [0.05, 5.55, 33.52], [7.07, 1.37, 33.6], [4.93, 5.47, 33.6], [2.44, 1.57, 33.59], [4.82, 2.8, 33.01], [-2.33, 5.91, 32.43], [0.91, 3.3, 32.44], [1.55, 7.43, 32.44]], "relaxed_positions_A": [[1.59, 0.92, 7.91], [-0.0, 1.83, 9.47], [1.59, 0.92, 11.03], [0.0, 1.83, 14.07], [1.59, 0.92, 15.63], [0.0, 1.83, 17.19], [1.59, 0.92, 20.28], [0.0, 1.83, 21.83], [1.59, 0.92, 23.39], [0.01, 1.84, 26.42], [1.6, 0.92, 27.97], [0.01, 1.83, 29.52], [-0.0, 3.67, 7.91], [-1.59, 4.58, 9.47], [-0.0, 3.67, 11.03], [-1.59, 4.58, 14.07], [0.0, 3.67, 15.63], [-1.59, 4.58, 17.19], [0.0, 3.67, 20.28], [-1.59, 4.58, 21.83], [0.0, 3.67, 23.39], [-1.58, 4.58, 26.43], [0.02, 3.67, 27.98], [-1.57, 4.58, 29.54], [-1.59, 6.42, 7.91], [-3.18, 7.33, 9.47], [-1.59, 6.42, 11.03], [-3.17, 7.33, 14.07], [-1.59, 6.42, 15.63], [-3.17, 7.33, 17.19], [-1.59, 6.42, 20.28], [-3.17, 7.33, 21.83], [-1.59, 6.42, 23.39], [-3.16, 7.33, 26.42], [-1.58, 6.42, 27.98], [-3.17, 7.34, 29.52], [4.76, 0.92, 7.91], [3.17, 1.83, 9.47], [4.76, 0.92, 11.03], [3.17, 1.83, 14.07], [4.76, 0.92, 15.63], [3.17, 1.83, 17.19], [4.76, 0.92, 20.28], [3.17, 1.83, 21.83], [4.76, 0.92, 23.39], [3.19, 1.84, 26.43], [4.77, 0.92, 27.99], [3.17, 1.83, 29.55], [3.17, 3.67, 7.91], [1.59, 4.58, 9.47], [3.17, 3.67, 11.03], [1.59, 4.58, 14.07], [3.17, 3.67, 15.63], [1.59, 4.58, 17.19], [3.17, 3.67, 20.28], [1.59, 4.58, 21.83], [3.17, 3.67, 23.39], [1.6, 4.59, 26.43], [3.19, 3.67, 27.99], [1.6, 4.6, 29.54], [1.59, 6.42, 7.91], [-0.0, 7.33, 9.47], [1.59, 6.42, 11.03], [0.0, 7.33, 14.07], [1.59, 6.42, 15.63], [0.0, 7.33, 17.19], [1.59, 6.42, 20.28], [0.0, 7.33, 21.83], [1.59, 6.42, 23.39], [0.0, 7.34, 26.43], [1.6, 6.42, 27.98], [0.0, 7.34, 29.54], [7.94, 0.92, 7.91], [6.35, 1.83, 9.47], [7.93, 0.92, 11.03], [6.35, 1.83, 14.07], [7.94, 0.92, 15.63], [6.35, 1.83, 17.19], [7.94, 0.92, 20.28], [6.35, 1.83, 21.83], [7.94, 0.92, 23.39], [6.35, 1.84, 26.43], [7.95, 0.92, 27.97], [6.37, 1.83, 29.55], [6.35, 3.67, 7.91], [4.76, 4.58, 9.47], [6.35, 3.67, 11.03], [4.76, 4.58, 14.07], [6.35, 3.67, 15.63], [4.76, 4.58, 17.19], [6.35, 3.67, 20.28], [4.76, 4.58, 21.83], [6.35, 3.67, 23.39], [4.77, 4.58, 26.43], [6.36, 3.67, 27.99], [4.77, 4.6, 29.55], [4.76, 6.42, 7.91], [3.17, 7.33, 9.47], [4.76, 6.42, 11.03], [3.17, 7.33, 14.07], [4.76, 6.42, 15.63], [3.17, 7.33, 17.19], [4.76, 6.42, 20.28], [3.17, 7.33, 21.83], [4.76, 6.42, 23.39], [3.18, 7.33, 26.42], [4.77, 6.42, 27.97], [3.19, 7.34, 29.52], [-2.32, 7.88, 52.63], [-0.81, 2.33, 52.63], [3.26, 6.41, 52.64], [4.81, 2.79, 51.96], [0.03, 0.05, 51.53], [2.54, 4.23, 51.41], [4.7, 0.12, 51.41], [7.18, 4.05, 51.41], [0.05, 5.55, 51.17], [7.12, 0.03, 50.23], [-3.47, 6.19, 50.23], [1.25, 2.18, 50.23], [7.19, 2.77, 49.23], [3.64, 4.88, 49.23], [3.59, 0.75, 49.23], [0.04, 5.55, 48.36], [4.8, 2.8, 47.95], [-2.33, 6.92, 47.95], [0.04, 2.8, 47.94], [2.42, 6.93, 47.95], [0.04, 0.05, 47.54], [2.42, 2.81, 46.62], [5.99, 0.73, 46.62], [6.01, 4.86, 46.62], [2.43, 5.54, 45.67], [-1.15, 7.62, 45.67], [-1.15, 3.49, 45.67], [0.04, 0.05, 44.76], [0.04, 5.55, 44.35], [7.19, 1.42, 44.35], [4.8, 5.55, 44.35], [2.42, 1.43, 44.35], [4.81, 2.8, 43.94], [-2.34, 5.56, 43.03], [1.23, 3.48, 43.02], [1.24, 7.61, 43.02], [2.43, 0.04, 42.07], [-1.15, 2.12, 42.08], [3.61, 6.24, 42.07], [4.81, 2.8, 41.16], [0.04, 0.05, 40.75], [2.43, 4.17, 40.76], [4.8, 0.05, 40.75], [-2.34, 4.18, 40.75], [0.04, 5.55, 40.35], [7.18, 0.06, 39.43], [-3.53, 6.23, 39.43], [1.24, 2.11, 39.43], [7.19, 2.79, 38.48], [3.62, 4.87, 38.48], [3.61, 0.74, 38.47], [0.04, 5.55, 37.57], [4.8, 2.8, 37.18], [-2.35, 6.93, 37.16], [0.05, 2.79, 37.16], [2.43, 6.93, 37.16], [0.05, 0.05, 36.72], [2.42, 2.81, 35.88], [5.99, 0.73, 35.88], [6.0, 4.86, 35.88], [2.49, 5.55, 34.9], [-1.18, 7.68, 34.9], [-1.18, 3.42, 34.89], [0.05, 0.05, 33.9], [0.02, 5.56, 33.61], [7.07, 1.39, 33.69], [4.89, 5.47, 33.69], [2.45, 1.55, 33.69], [4.8, 2.79, 33.08], [-2.36, 5.88, 32.54], [0.88, 3.28, 32.55], [1.57, 7.42, 32.56]], "largest_force_eV_per_A": 0.042}, "notes_on_the_results": {"warnings": ["Alone, the slab of RuTe₂ has states deep in its gap, as a face that isn't fully reconstructed does. Its bare levels, the dipole and the work may therefore be far from a real surface's, and so may the line-up where the crystals hardly bond."]}, "run_times": ["structure search with the learned potential PET-MAD and D3 (180 atoms): 221 s on 16 vCPUs (AMD EPYC).", "r²SCAN+rVV10 potentials and edges of a bulk crystal in our DFT code, 2 runs (6 to 12 atoms): 5 to 9 s each on 16 vCPUs (AMD EPYC, Intel Xeon).", "HSE06 band edges of a bulk crystal in our DFT code, 2 runs (6 to 12 atoms): 6 to 16 s each on 16 vCPUs (AMD EPYC, Intel Xeon).", "r²SCAN+rVV10 relaxation of a slab in our DFT code, 5 runs (72 to 180 atoms): 41 to 573 s each on 16 vCPUs (Intel Xeon).", "r²SCAN+rVV10 single point of a slab in our DFT code, 2 runs (180 atoms): 217 to 222 s each on 60 vCPUs (Intel Xeon).", "r²SCAN+rVV10 single point of a slab in our DFT code, 3 runs (72 to 108 atoms): 92 to 124 s each on 16 vCPUs (Intel Xeon)."]}